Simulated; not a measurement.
{"formula": "YNi4Sn2", "space_group": "I4/mcm", "property": "Bader charges", "method": {"name": "r²SCAN, with Bader's analysis of the density", "program": "our DFT code", "known_error": "In our tests on over 100 crystals, our DFT code's and VASP's mean charges of an element differed by 0.01 e in the median, and by about 0.3 e at most, in perchlorates, where our DFT code's match a calculation with all the electrons."}, "notes": ["A Bader charge is not an oxidation state: in a salt it's usually smaller, and in an alloy it also counts how the atoms share the space.", "Our own script averages the atoms' charges, and gives any maximum of the density on a bond between two like atoms of a non-metal or metalloid to those atoms.", "Electrons between the atoms, as in an electride, count as an atom's unless the density has a maximum there.", "The values leave out spin–orbit coupling."], "structure": {"cell": {"a": 7.522, "c": 7.923}, "sites": [["Y", "4a", 0, 0, 0.25], ["Ni", "16l", 0.1387, 0.6387, 0.1661], ["Sn", "8h", 0.3401, 0.8401, 0]], "relaxed_in": "r²SCAN", "starting_structure": "a guess, made by putting other elements into another crystal's structure, and relaxing or resizing it with learned potentials"}, "values": {"mean_charges_e": {"Y": 1.68, "Ni": -0.47, "Sn": 0.1}, "mean_basin_volumes_Å3": {"Y": 16.2, "Ni": 13.9, "Sn": 20.1}}, "ground_state": {"method": "r²SCAN", "program": "our DFT code", "energy_above_hull_meV_per_atom": 5, "magnetic_order": "none"}, "run_times": {"this_property": ["Our DFT code, r²SCAN single point with Bader charges (14 atoms, 8×8×8 k-mesh): 52 s on 4 vCPUs (AMD EPYC)."]}}